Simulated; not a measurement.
{"series": "Adsorption of compounds of Ru on 4H-SiC(0001), with one OH on each top Si atom", "what_changes": "the ligands", "about": "These values are gathered from the members' own records, and the series may have further members that aren't given here. A pair of members is compared in the methods that have both. The methods disagree on it if two put it in opposite orders, each by more than any stated margin, and it's otherwise too close to tell if one is within that margin. Signs are counted likewise. A percentage is null where the mean size is within the margin. Agreement between methods doesn't show that they're right.", "quantities": [{"quantity": "adsorption energy, in eV", "methods_and_checks": ["Plane-wave PAW DFT, with one adsorbate in a periodic slab's cell. A learned potential proposed the poses, r²SCAN+rVV10 relaxed the best, and the other functionals took its lowest structure, which they relaxed again on metals and left as it was elsewhere, so another form may be lower in them. Each value is for the lowest structure found in which the adsorbate stays whole, counted from the clean slab and the free adsorbate, and is negative for binding. A member that reacted in every start, or in effect in its lowest structure, is missing. Reactions weren't searched for and no barrier was calculated, so a member with no remark on a lower product may be only metastable too. Members can also differ in their cell, as each one's coverage shows, and unlike surfaces in their slab's thickness and in how fully they're ended."], "members": [{"member": "RuO4", "note": "1.0 per nm²; hydrogen-bonded; its class is unchecked against measurements; its own record has a doubt", "r²SCAN+rVV10": -0.4, "rev-vdW-DF2": -0.28, "RPBE-D3": -0.34, "HSE06-D3": -0.41}, {"member": "RuCp2", "note": "1.0 per nm²; no bond to the surface; its class is unchecked against measurements", "r²SCAN+rVV10": -0.55, "rev-vdW-DF2": -0.44, "RPBE-D3": -0.51, "HSE06-D3": -0.58, "ωB97M-V": -0.61}, {"member": "Ru(chd)(CO)3", "note": "1.0 per nm²; hydrogen-bonded; its class is unchecked against measurements", "r²SCAN+rVV10": -0.62, "rev-vdW-DF2": -0.5, "RPBE-D3": -0.56, "HSE06-D3": -0.62, "ωB97M-V": -0.66}, {"member": "RuCpEt(CO)2", "note": "1.0 per nm²; hydrogen-bonded; its class is unchecked against measurements", "r²SCAN+rVV10": -0.64, "rev-vdW-DF2": -0.54, "RPBE-D3": -0.6, "HSE06-D3": -0.66, "ωB97M-V": -0.7}, {"member": "Ru(dmbd)(CO)3", "note": "1.0 per nm²; hydrogen-bonded; its class is unchecked against measurements", "r²SCAN+rVV10": -0.64, "rev-vdW-DF2": -0.51, "RPBE-D3": -0.56, "HSE06-D3": -0.63, "ωB97M-V": -0.67}, {"member": "Ru(C6H6)(chd)", "note": "1.0 per nm²; no bond to the surface; its class is unchecked against measurements", "r²SCAN+rVV10": -0.62, "rev-vdW-DF2": -0.52, "RPBE-D3": -0.6, "HSE06-D3": -0.66, "ωB97M-V": -0.72}, {"member": "Ru(EtCp)2", "note": "1.0 per nm²; no bond to the surface; without the slab its periodic images attract it by 0.07 eV in r²SCAN+rVV10; its class is unchecked against measurements", "r²SCAN+rVV10": -0.79, "rev-vdW-DF2": -0.66, "RPBE-D3": -0.73, "HSE06-D3": -0.8, "ωB97M-V": -0.89}, {"member": "Ru(EtCp)(dmpd)", "note": "1.0 per nm²; no bond to the surface; its class is unchecked against measurements", "r²SCAN+rVV10": -0.77, "rev-vdW-DF2": -0.64, "RPBE-D3": -0.71, "HSE06-D3": -0.79, "ωB97M-V": -0.87}, {"member": "Ru(acac)3", "note": "0.6 per nm²; no bond to the surface; its class is unchecked against measurements", "r²SCAN+rVV10": -0.72, "rev-vdW-DF2": -0.57, "RPBE-D3": -0.66, "HSE06-D3": -0.73, "ωB97M-V": -0.82}], "agreement": {"margin": 0.05, "all methods": {"on_each_member's_sign": {"agree": 9, "disagree": 0}, "on_each_pair's_order": {"agree": 24, "disagree": 0, "too_close_to_tell": 12}}, "rev-vdW-DF2 against r²SCAN+rVV10": {"on_each_member's_sign": {"agree": 9, "disagree": 0}, "on_each_pair's_order": {"agree": 26, "disagree": 0, "too_close_to_tell": 10}, "mean_difference": 0.121, "mean_absolute_difference_as_percent_of_the_mean_size": 19.0, "mean_absolute_difference_in_changes_between_members_as_percent_of_their_mean_size": 13.9}, "RPBE-D3 against r²SCAN+rVV10": {"on_each_member's_sign": {"agree": 9, "disagree": 0}, "on_each_pair's_order": {"agree": 26, "disagree": 0, "too_close_to_tell": 10}, "mean_difference": 0.0533, "mean_absolute_difference_as_percent_of_the_mean_size": 8.3, "mean_absolute_difference_in_changes_between_members_as_percent_of_their_mean_size": 13.9}, "HSE06-D3 against r²SCAN+rVV10": {"on_each_member's_sign": {"agree": 9, "disagree": 0}, "on_each_pair's_order": {"agree": 26, "disagree": 0, "too_close_to_tell": 10}, "mean_difference": -0.0144, "mean_absolute_difference_as_percent_of_the_mean_size": 2.6, "mean_absolute_difference_in_changes_between_members_as_percent_of_their_mean_size": 13.1}, "ωB97M-V against r²SCAN+rVV10": {"on_each_member's_sign": {"agree": 8, "disagree": 0}, "on_each_pair's_order": {"agree": 19, "disagree": 0, "too_close_to_tell": 9}, "mean_difference": -0.0737, "mean_absolute_difference_as_percent_of_the_mean_size": 11.0, "mean_absolute_difference_in_changes_between_members_as_percent_of_their_mean_size": 34.8}}}]}